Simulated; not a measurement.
{"property": "segregation of a dopant, solute or vacancy to a planar fault", "host": "Ta", "host_structure": "bcc", "fault": "top of the slip by 1/2[1 -1 1] on (1 1 0)", "guest": "Mn on a site of Ta", "series": ["Guests on sites of Ta at the top of the slip by 1/2[1 -1 1] on (1 1 0) in bcc Ta"], "definition": "A segregation energy is that of the cell with the guest at a site, less that with it at the reference, 10.6 Å from the fault's middle. A negative one means that the fault binds the guest. The crystal has slipped by 0.50 of the vector, where its energy is highest, so a negative one lowers the barrier to slip.", "method": "r²SCAN, with plane waves and PAW, in a fixed periodic cell of 108 sites, in which the faults lie 21 Å apart and the guest 9.3 Å from its images. The learned potential PET-MAD, which knows no charge, relaxed 15 starts, with the guest or its neighbours pushed off each site. r²SCAN relaxed every atom, from each ideal site, keeping each start's symmetry, with each atomic plane's centre held sideways. The plane waves faded out smoothly about a cutoff of 480 eV, with Gaussian smearing of 0.2 eV, and energies are taken to zero width. It was relaxed on 4×3×1 k-points, and its energy is on 7×6×2 (generalised). The DFT code's search for lower electronic states ran on each final structure, on the coarser mesh, and included magnetic ones. PBEsol and RPBE repeated the main sites as single points on r²SCAN's structures, at 360 and 360 eV. The structures were scaled by 0.993 for PBEsol and 1.010 for RPBE, which brings the pure host to that functional's own volume. There is no spin–orbit coupling, and no vibration or temperature. Neighbours are listed out to 3.49 Å, or to 1.22 times the nearest one's distance if that is more.", "known_errors": "These segregation energies haven't been checked against measurements. Wider or longer cells, or denser k-meshes, moved the energies of ten substitutional solutes in nonmagnetic elemental metals by 0.005 eV (5%) on average, and at most by 0.02. Larger cells weren't tried in compounds. A search with three times the starts and no symmetry changed one of 13 cases drawn at random, none of them an interstitial, by over 0.01 eV. That was Ni in TiN, by 0.06, which can leave its site in several directions. A metal's expansion is an estimate, corrected by the finer mesh's stress and a guessed stiffness, and can differ by 0.05 Å from its relaxed structure's.", "doubts": ["Some of these results are doubtful; see the notes after them."], "segregation_energy_on_the_site_nearest_the_fault's_middle_eV": {"r2SCAN": -0.04, "PBEsol": 0.028, "RPBE": -0.024}, "agreement": "The methods disagree on the sign. They span 0.068, or 222% of their mean size.", "sites": [{"height_ang": -1.24, "segregation_energy_eV": {"r2SCAN": -0.04, "PBEsol": 0.028, "RPBE": -0.024}, "r2SCAN": {"without_the_guest": {"neighbours_ang": "6 Ta at 2.863, 2 Ta at 2.870, 2 Ta at 3.305, 2 Ta at 3.312", "bader_charge_e": -0.02}, "neighbours_ang": "2 Ta at 2.758, 1 Ta at 2.778, 1 Ta at 2.783, 1 Ta at 2.849, 1 Ta at 2.858, 2 Ta at 2.903, 2 Ta at 3.216, 2 Ta at 3.301", "move_off_the_site_ang": 0.15, "bader_charge_e": -0.3, "moment_muB": 3.11, "segregation_on_the_coarser_mesh_eV": -0.024}}, {"height_ang": -3.59, "segregation_energy_eV": {"r2SCAN": 0.064, "PBEsol": 0.085, "RPBE": 0.064}, "r2SCAN": {"without_the_guest": {"neighbours_ang": "2 Ta at 2.848, 4 Ta at 2.862, 2 Ta at 2.870, 2 Ta at 3.292, 2 Ta at 3.305, 2 Ta at 3.312", "bader_charge_e": 0.02}, "neighbours_ang": "2 Ta at 2.825, 4 Ta at 2.852, 2 Ta at 2.880, 2 Ta at 3.266, 2 Ta at 3.298, 2 Ta at 3.322", "move_off_the_site_ang": 0.03, "bader_charge_e": -0.22, "moment_muB": 3.18, "segregation_on_the_coarser_mesh_eV": 0.072}}, {"height_ang": -5.91, "segregation_energy_eV": {"r2SCAN": 0.021}, "r2SCAN": {"without_the_guest": {"neighbours_ang": "2 Ta at 2.848, 4 Ta at 2.862, 2 Ta at 2.867, 2 Ta at 3.292, 4 Ta at 3.307", "bader_charge_e": 0.01}, "neighbours_ang": "2 Ta at 2.831, 4 Ta at 2.849, 2 Ta at 2.853, 2 Ta at 3.283, 3 Ta at 3.300, 1 Ta at 3.304", "move_off_the_site_ang": 0.0, "bader_charge_e": -0.27, "moment_muB": 3.08, "segregation_on_the_coarser_mesh_eV": 0.033}}, {"height_ang": -8.25, "segregation_energy_eV": {"r2SCAN": -0.002}, "r2SCAN": {"without_the_guest": {"neighbours_ang": "6 Ta at 2.862, 2 Ta at 2.867, 6 Ta at 3.306", "bader_charge_e": 0.0}, "neighbours_ang": "8 Ta at 2.852, 6 Ta at 3.300", "move_off_the_site_ang": 0.0, "bader_charge_e": -0.26, "moment_muB": 3.15, "segregation_on_the_coarser_mesh_eV": 0.014}}, {"height_ang": -10.59, "role": "the reference", "stands_at_eV": 0.0, "r2SCAN": {"without_the_guest": {"neighbours_ang": "8 Ta at 2.862, 6 Ta at 3.305", "bader_charge_e": 0.0}, "neighbours_ang": "8 Ta at 2.852, 6 Ta at 3.299", "move_off_the_site_ang": 0.0, "bader_charge_e": -0.26, "moment_muB": 3.14}}], "change_in_the_fault's_energy_for_each_percent_of_those_sites_mJ_per_m2": {"about": "It's an estimate for dilute guests spread at random, with no segregation. One part sums the energies on the 6 atomic planes of Ta nearest the fault, and is uncertain by about 0.6, from the reference alone. The other is from the fault's own stress, as each per cent changes the lattice by −0.075%, taken as alike along all axes.", "r2SCAN": 1.0, "its_parts": {"from_the_sites": 1.9, "from_the_lattice": -0.9}}, "relaxation_volume_at_the_reference_from_the_cell's_pressure_r2SCAN_ang3": -4.1, "clean_fault_r2SCAN": {"energy_mJ_per_m2": 765, "expansion_along_the_normal_ang": 0.14, "volume_for_each_site_ang3": 18.17}, "perfect_crystal_r2SCAN": {"space_group": "Im-3m (229)", "unstrained_cell_to_which_the_indices_refer": {"a_ang": 3.305, "b_ang": 3.305, "c_ang": 3.305, "alpha": 90.0, "beta": 90.0, "gamma": 90.0}, "bulk_modulus_at_fixed_shape_and_sites_GPa": 200}, "structures_r2SCAN": {"about": "The atoms are those nearest the guest, in Å from it, with z along the fault's normal.", "cell_ang": [[7.633, -5.397, 0.0], [1.908, 10.794, 0.0], [-1.431, 0.0, 21.175]], "at_a_height_of_-1.24_ang": ["Mn 0.000 0.000 0.000", "Ta 0.958 1.346 -2.209", "Ta -0.966 -1.341 -2.208", "Ta 0.926 -2.614 0.160", "Ta -0.937 2.615 0.163", "Ta 2.847 -0.004 0.118", "Ta -2.856 0.006 0.117", "Ta 1.390 0.024 2.546", "Ta -1.401 -0.015 2.545", "Ta 1.903 -1.352 -2.208", "Ta -1.911 1.356 -2.207", "Ta 1.907 2.690 0.154", "Ta -1.917 -2.684 0.154", "Ta 0.479 2.743 2.645", "Ta -0.488 -2.743 2.644", "Ta 2.371 -2.694 2.616", "Ta -2.383 2.704 2.618", "Ta -0.004 0.001 -4.527", "Ta -0.004 -4.038 -2.180", "Ta -0.007 4.042 -2.179", "Ta 3.814 1.352 -2.192", "Ta -3.824 -1.349 -2.192", "Ta -3.821 2.699 0.152", "Ta -4.262 -0.002 2.620", "Ta 3.335 2.709 2.632", "Ta -3.343 -2.709 2.631", "Ta 0.479 -1.341 4.947", "Ta -0.488 1.343 4.947"], "at_the_reference": ["Mn 0.000 0.000 0.000", "Ta 0.952 1.345 -2.326", "Ta -0.952 -1.345 2.326", "Ta 2.851 -0.002 -0.001", "Ta -2.851 0.002 0.001", "Ta 0.952 1.345 2.327", "Ta -0.952 -1.345 -2.327", "Ta -0.953 2.690 0.000", "Ta 0.953 -2.690 0.000", "Ta -1.905 1.349 2.330", "Ta -1.905 1.348 -2.331", "Ta 1.905 -1.348 2.331", "Ta 1.905 -1.349 -2.330", "Ta 1.906 2.694 0.000", "Ta -1.906 -2.694 0.000", "Ta 3.811 1.344 2.328", "Ta -3.811 -1.344 -2.328", "Ta -0.003 4.042 -2.328", "Ta 0.003 -4.042 2.328", "Ta 0.000 0.000 -4.665", "Ta 0.000 0.000 4.665", "Ta -0.002 4.043 2.328", "Ta 3.812 1.346 -2.329", "Ta -3.812 -1.346 2.329", "Ta 0.002 -4.043 -2.328", "Ta 3.816 -2.699 0.000"]}, "notes_on_the_results": {"doubts": ["In PBEsol the largest moments at the main sites are 0, 1.11 and 0 μB, unlike r²SCAN's, so its energies are of another magnetic state.", "In RPBE the largest moments at the main sites are 2.01, 2.18 and 2.1 μB, unlike r²SCAN's, so its energies are of another magnetic state."]}, "run_times": ["r²SCAN relaxation of the perfect crystal, in the DFT code (1 atoms): 18 s on 8 vCPUs (AMD EPYC).", "r²SCAN single points of the perfect crystal, in the DFT code (9 atoms): 131 s on 8 vCPUs (AMD EPYC).", "r²SCAN relaxations and single points along a slip, in the DFT code (9 atoms): 742 s on 16 vCPUs (AMD EPYC).", "a search of a guest's sites and forms on the learned potential PET-MAD (108 atoms): 30 s on 16 vCPUs (Intel Xeon).", "r²SCAN runs of the wide cell without a guest, in the DFT code, 2 runs (108 atoms): 868 to 974 s each on 16 vCPUs (AMD EPYC, Intel Xeon).", "r²SCAN relaxation and single point of a guest at one site, in the DFT code, 5 runs (108 atoms): 117 to 151 s each on one H100.", "PBEsol search for the perfect crystal's volume, in the DFT code (1 atoms): 7 s on 8 vCPUs (AMD EPYC).", "PBEsol single points on r²SCAN's structures, in the DFT code (108 atoms): 4,866 s on 16 vCPUs (Intel Xeon).", "PBEsol single points on r²SCAN's structures, in the DFT code, 2 runs (108 atoms): 53 to 88 s each on one H100.", "RPBE search for the perfect crystal's volume, in the DFT code (1 atoms): 6 s on 8 vCPUs (AMD EPYC).", "RPBE single points on r²SCAN's structures, in the DFT code, 3 runs (108 atoms): 48 to 51 s each on one H100."]}